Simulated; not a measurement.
{"series": "O replaced by 2 Cl (2/3 for each (1×1) cell), on bare (110) faces of the class: oxide", "what_changes": "the material, and with it the slab's cell and thickness", "about": "These values are gathered from the members' own records, and the series may have further members that aren't given here. A pair of members is compared in the methods that have both. The methods disagree on it if two put it in opposite orders, each by more than any stated margin, and it's otherwise too close to tell if one is within that margin. Signs are counted likewise. A percentage is null where the mean size is within the margin. Agreement between methods doesn't show that they're right.", "quantities": [{"quantity": "the mean energy of O(surface) + 2 HCl(g) → 2 Cl(surface) + H₂O(g), in eV", "methods_and_checks": ["r²SCAN+rVV10, on the lowest structures that a search on learned potentials and DFT's relaxations found. A mean or a change counts from the starting surface. RPBE, rev-vdW-DF2 and HSE06 are single points on the r²SCAN+rVV10 structures and lattice, and of those only rev-vdW-DF2 has dispersion. The cell keeps the untreated lattice, so a modified layer can be strained. Energies have no zero-point, thermal or spin–orbit terms, and none is a barrier. These values haven't been checked against measurements."], "members": [{"member": "bare rutile GeO₂(110), at 3.7 per nm²", "note": "The added atoms lie on the surface, and break none of its back bonds.", "r²SCAN+rVV10": -0.82, "RPBE": 0.12, "rev-vdW-DF2": -0.65, "HSE06": -0.44}, {"member": "bare rutile SnO₂(110), at 3.1 per nm²", "note": "The added atoms lie on the surface, and break none of its back bonds.", "r²SCAN+rVV10": -2.09, "RPBE": -1.11, "rev-vdW-DF2": -1.79, "HSE06": -1.75}, {"member": "bare rutile TiO₂(110), at 3.5 per nm²", "note": "The added atoms lie on the surface, and break none of its back bonds.", "r²SCAN+rVV10": -0.97, "RPBE": -0.07, "rev-vdW-DF2": -0.82, "HSE06": -0.57}], "agreement": {"margin": 0.03, "all methods": {"on_each_member's_sign": {"agree": 2, "disagree": 1}, "on_each_pair's_order": {"agree": 3, "disagree": 0}}, "RPBE against r²SCAN+rVV10": {"on_each_member's_sign": {"agree": 2, "disagree": 1}, "on_each_pair's_order": {"agree": 3, "disagree": 0}, "mean_difference": 0.94, "mean_absolute_difference_as_percent_of_the_mean_size": 72.7, "mean_absolute_difference_in_changes_between_members_as_percent_of_their_mean_size": 6.3}, "rev-vdW-DF2 against r²SCAN+rVV10": {"on_each_member's_sign": {"agree": 3, "disagree": 0}, "on_each_pair's_order": {"agree": 3, "disagree": 0}, "mean_difference": 0.207, "mean_absolute_difference_as_percent_of_the_mean_size": 16.0, "mean_absolute_difference_in_changes_between_members_as_percent_of_their_mean_size": 11.8}, "HSE06 against r²SCAN+rVV10": {"on_each_member's_sign": {"agree": 3, "disagree": 0}, "on_each_pair's_order": {"agree": 3, "disagree": 0}, "mean_difference": 0.373, "mean_absolute_difference_as_percent_of_the_mean_size": 28.9, "mean_absolute_difference_in_changes_between_members_as_percent_of_their_mean_size": 4.7}}}, {"quantity": "the rise of the vacuum level over the slab's inside, in eV", "methods_and_checks": ["r²SCAN+rVV10, on the lowest structures that a search on learned potentials and DFT's relaxations found. A mean or a change counts from the starting surface. RPBE, rev-vdW-DF2 and HSE06 are single points on the r²SCAN+rVV10 structures and lattice, and of those only rev-vdW-DF2 has dispersion. The cell keeps the untreated lattice, so a modified layer can be strained. Energies have no zero-point, thermal or spin–orbit terms, and none is a barrier. These values haven't been checked against measurements."], "members": [{"member": "bare rutile GeO₂(110), at 3.7 per nm²", "r²SCAN+rVV10": 0.0, "RPBE": 0.08, "rev-vdW-DF2": -0.03, "HSE06": -0.02}, {"member": "bare rutile SnO₂(110), at 3.1 per nm²", "r²SCAN+rVV10": 0.39, "RPBE": 0.47, "rev-vdW-DF2": 0.36, "HSE06": 0.37}, {"member": "bare rutile TiO₂(110), at 3.5 per nm²", "r²SCAN+rVV10": 1.08, "RPBE": 1.11, "rev-vdW-DF2": 0.96, "HSE06": 1.11}], "agreement": {"margin": 0.03, "all methods": {"on_each_member's_sign": {"agree": 2, "disagree": 0, "too_close_to_tell": 1}, "on_each_pair's_order": {"agree": 3, "disagree": 0}}, "RPBE against r²SCAN+rVV10": {"on_each_member's_sign": {"agree": 2, "disagree": 0, "too_close_to_tell": 1}, "on_each_pair's_order": {"agree": 3, "disagree": 0}, "mean_difference": 0.0633, "mean_absolute_difference_as_percent_of_the_mean_size": 12.9, "mean_absolute_difference_in_changes_between_members_as_percent_of_their_mean_size": 4.6}, "rev-vdW-DF2 against r²SCAN+rVV10": {"on_each_member's_sign": {"agree": 2, "disagree": 0, "too_close_to_tell": 1}, "on_each_pair's_order": {"agree": 3, "disagree": 0}, "mean_difference": -0.06, "mean_absolute_difference_as_percent_of_the_mean_size": 12.2, "mean_absolute_difference_in_changes_between_members_as_percent_of_their_mean_size": 8.3}, "HSE06 against r²SCAN+rVV10": {"on_each_member's_sign": {"agree": 2, "disagree": 0, "too_close_to_tell": 1}, "on_each_pair's_order": {"agree": 3, "disagree": 0}, "mean_difference": -0.00333, "mean_absolute_difference_as_percent_of_the_mean_size": 4.8, "mean_absolute_difference_in_changes_between_members_as_percent_of_their_mean_size": 4.6}}}]}